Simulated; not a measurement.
{"formula": "BaCm2Si3O10", "space_group": "P2_1/m", "property": "orbital make-up of the electronic states", "method": {"name": "r²SCAN, with Löwdin's projections of the states", "program": "our DFT code", "known_error": "In our tests on 61 crystals, our DFT code and VASP agreed within 0.05 eV on a centre and 1 point on a share nine times in ten, but another choice of orbitals often changes a share by 10 to 60% of itself, and typically moves a centre by 0.1 eV, or by 0.3 for an early metal's d and 0.7 for a metal's p."}, "notes": ["Our DFT code projects the states on free atoms' orbitals, made orthogonal by Löwdin's method, and our own script averages over energy, so counts and shares are approximate.", "A shell's centre is the mean energy of the middle 80% of its filled states, over all its element's atoms, and its marks are the means around their 10% and 90% points. Its count includes its share of the bonds, so a formally empty shell has one too.", "What a shell has below the lowest energy that is counted, as in the 2s bands of N, O and F, is left out, so its count can be short.", "Energies are from the valence-band top, and states are counted down to −12 eV, or −17 for Ba 5p. A shell may have gaps between its marks, so its centre is a mean and needn't be a level. Weight in a distant band can pull a mark far out, and the centre too.", "In reality the 5f states of Cm are much changed by spin–orbit coupling and by correlation, which are left out, so their figures are only a rough guide.", "The shares of the highest filled and the lowest empty state are means over any states that are degenerate with them. Those within 0.3 eV can differ, since a flatter band nearby can outweigh that state.", "The rest of the states lies in shells that aren't named, such as most elements' outer s, or in no orbital, as between the atoms. At the lowest empty state it is so large that the named shells are a poor description. Most metals' empty p shells aren't projected on, so their neighbours' counts and shares take in part of that weight.", "The empty d shell of Ba is projected on for the shares, and not for the counts.", "The d shells of Ba and Cm are wide enough to take in part of the neighbours' states, so their weight in the filled states can be too high.", "These states are calculated without spin–orbit coupling, which would split Ba 5p.", "The remaining notes are on the crystal's structure and ground state.", "Nearly all the compounds of Cm from which the hull is built are copies of like elements' compounds, so a missing competing phase is likelier than usual.", "The gap in r²SCAN is typically 20 to 30% too narrow, by our tests.", "With spin–orbit coupling a gap in r²SCAN is usually too narrow, so it needn't be nearer the real one than the gap without.", "r²SCAN can choose the wrong magnetic order, or give one to a crystal that really has none."], "structure": {"cell": {"a": 5.489, "b": 12.302, "c": 7.031, "beta": 106.37}, "sites": [["Ba", "2e", 0.2325, 0.25, 0.4845], ["Cm", "4f", 0.1651, 0.5955, 0.1913], ["Si", "2e", 0.4111, 0.25, 0.0098], ["Si", "4f", 0.304, 0.5669, 0.7162], ["O", "2e", 0.1227, 0.25, 0.8665], ["O", "2e", 0.6125, 0.25, 0.8811], ["O", "4f", 0.0998, 0.5588, 0.8458], ["O", "4f", 0.1744, 0.6298, 0.5117], ["O", "4f", 0.4155, 0.0509, 0.6859], ["O", "4f", 0.4492, 0.1428, 0.1561]], "relaxed_in": "r²SCAN", "starting_structure": "a guess, made by putting other elements into another crystal's structure, with its cell estimated from like compounds, by learned potentials and a fit to DFT's volumes"}, "values": {"filled_shells": {"Ba 5p": {"electrons_per_atom": 5.9, "centre_eV": -11.35, "lower_mark_eV": -11.4, "upper_mark_eV": -10.8}, "Cm 6d": {"electrons_per_atom": 1.1, "centre_eV": -3.64, "lower_mark_eV": -5.8, "upper_mark_eV": -1.7}, "Cm 5f": {"electrons_per_atom": 7.1, "centre_eV": -0.7, "lower_mark_eV": -2.2, "upper_mark_eV": -0.2}, "Si 3p": {"electrons_per_atom": 0.9, "centre_eV": -4.85, "lower_mark_eV": -7.3, "upper_mark_eV": -2.8}, "O 2p": {"electrons_per_atom": 5.1, "centre_eV": -3.18, "lower_mark_eV": -6.0, "upper_mark_eV": -1.3}}, "shares_within_0.3_eV_of_the_valence_band_top_percent": {"Cm 5f": 71, "O 2p": 26, "Cm 6d": 1, "the rest": 2}, "shares_within_0.3_eV_of_the_conduction_band_bottom_percent": {"Cm 5f": 93, "Cm 6d": 2, "O 2p": 1, "Ba 5d": 1, "the rest": 4}, "shares_of_the_highest_filled_state_percent": {"Cm 5f": 65, "O 2p": 31, "Cm 6d": 1, "the rest": 2}, "shares_of_the_lowest_empty_state_percent": {"Cm 5f": 40, "Cm 6d": 1, "O 2p": 1, "Si 3p": 1, "Ba 5d": 1, "the rest": 57}}, "ground_state": {"method": "r²SCAN", "program": "our DFT code", "energy_above_hull_meV_per_atom": 14, "magnetic_order": "antiferromagnetic"}, "notes_on_the_results": {"notes": ["The highest energy at which Ba 5p holds most of the states is −11.26 eV, and the next band begins 2.60 eV above that."]}, "run_times": {"this_property": ["Our DFT code, r²SCAN single point with density of states, 2 runs (32 atoms, 60 k-points, 495-point k-mesh for the density of states, spin-polarised): 8.4 to 10 min each on 16 vCPUs (Intel Xeon).", "Of these, the runs added for the analysis of the shells (methods run: r²SCAN) used 2.8 vCPU-hours.", "Of these, the runs added for the analysis of the band edges (methods run: r²SCAN) used 2.2 vCPU-hours.", "A calculation may also rest on runs that weren't added for it."]}}